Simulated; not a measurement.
{"series": "On Ni(111) with an adatom, one Ni atom takes one HCOO after another", "what_changes": "their number", "about": "These values are gathered from the members' own records, and the series may have further members that aren't given here. A pair of members is compared in the methods that have both. The methods disagree on it if two put it in opposite orders, each by more than any stated margin, and it's otherwise too close to tell if one is within that margin. Signs are counted likewise. A percentage is null where the mean size is within the margin. Agreement between methods doesn't show that they're right.", "quantities": [{"quantity": "the energy to take up the last ligand from its acid, in eV", "methods_and_checks": ["A model of a step in thermal atomic layer etching. Materials and reagents are varied systematically, so this pair needn't be a known or workable etch. Each value is the energy of its equation's right side less the left, so a large positive one is a very unfavourable step. What isn't in square brackets is a gas. Each gas is the one written molecule, though some would condense or form dimers, as those of Al and Ga do strongly. Plane-wave PAW DFT, with no zero-point terms. Learned potentials proposed the structures, r²SCAN+rVV10 converged them, and any other method is a single point on those. RPBE has no dispersion term, so can put a state that dispersion binds, as it does a large adsorbed molecule, far too high. This sort of step hasn't been checked against measurements on surfaces."], "members": [{"member": "1", "note": "[surface] + HCOOH → [Ni with 1 HCOO] + 0.5 H₂.", "r²SCAN+rVV10": -1.72, "rev-vdW-DF2": -1.27, "RPBE": -0.67}, {"member": "2", "note": "[Ni with 1 HCOO] + HCOOH → [Ni with 2 HCOO] + 0.5 H₂.", "r²SCAN+rVV10": -1.35, "rev-vdW-DF2": -0.73, "RPBE": 0.01}], "agreement": {"margin": 0.03, "rev-vdW-DF2 against r²SCAN+rVV10": {"on_each_member's_sign": {"agree": 2, "disagree": 0}, "on_each_pair's_order": {"agree": 1, "disagree": 0}, "mean_difference": 0.535, "mean_absolute_difference_as_percent_of_the_mean_size": 34.9, "mean_absolute_difference_in_changes_between_members_as_percent_of_their_mean_size": 45.9}, "RPBE against r²SCAN+rVV10": {"on_each_member's_sign": {"agree": 1, "disagree": 0, "too_close_to_tell": 1}, "on_each_pair's_order": {"agree": 1, "disagree": 0}, "mean_difference": 1.21, "mean_absolute_difference_as_percent_of_the_mean_size": 78.5, "mean_absolute_difference_in_changes_between_members_as_percent_of_their_mean_size": 83.8}}}, {"quantity": "the energy for the atom to leave with its ligands, in eV", "methods_and_checks": ["A model of a step in thermal atomic layer etching. Materials and reagents are varied systematically, so this pair needn't be a known or workable etch. Each value is the energy of its equation's right side less the left, so a large positive one is a very unfavourable step. What isn't in square brackets is a gas. Each gas is the one written molecule, though some would condense or form dimers, as those of Al and Ga do strongly. Plane-wave PAW DFT, with no zero-point terms. Learned potentials proposed the structures, r²SCAN+rVV10 converged them, and any other method is a single point on those. RPBE has no dispersion term, so can put a state that dispersion binds, as it does a large adsorbed molecule, far too high. This sort of step hasn't been checked against measurements on surfaces."], "members": [{"member": "1", "note": "[Ni with 1 HCOO] → [flat surface] + Ni(HCOO).", "r²SCAN+rVV10": 3.75, "rev-vdW-DF2": 3.5, "RPBE": 2.53}, {"member": "2", "note": "[Ni with 2 HCOO] → [flat surface] + Ni(HCOO)₂. In r²SCAN+rVV10 another spin of Ni(HCOO)₂ lies within 0.3 eV, which the other methods didn't calculate and may prefer.", "r²SCAN+rVV10": 3.19, "rev-vdW-DF2": 2.96, "RPBE": 1.4}], "agreement": {"margin": 0.03, "all methods but RPBE": {"on_each_member's_sign": {"agree": 2, "disagree": 0}, "on_each_pair's_order": {"agree": 1, "disagree": 0}}, "all methods": {"on_each_member's_sign": {"agree": 2, "disagree": 0}, "on_each_pair's_order": {"agree": 1, "disagree": 0}}, "rev-vdW-DF2 against r²SCAN+rVV10": {"on_each_member's_sign": {"agree": 2, "disagree": 0}, "on_each_pair's_order": {"agree": 1, "disagree": 0}, "mean_difference": -0.24, "mean_absolute_difference_as_percent_of_the_mean_size": 6.9, "mean_absolute_difference_in_changes_between_members_as_percent_of_their_mean_size": 3.6}, "RPBE against r²SCAN+rVV10": {"on_each_member's_sign": {"agree": 2, "disagree": 0}, "on_each_pair's_order": {"agree": 1, "disagree": 0}, "mean_difference": -1.51, "mean_absolute_difference_as_percent_of_the_mean_size": 43.4, "mean_absolute_difference_in_changes_between_members_as_percent_of_their_mean_size": 101.8}}}, {"quantity": "the energy of the whole removal from this site, in eV", "methods_and_checks": ["A model of a step in thermal atomic layer etching. Materials and reagents are varied systematically, so this pair needn't be a known or workable etch. Each value is the energy of its equation's right side less the left, so a large positive one is a very unfavourable step. What isn't in square brackets is a gas. Each gas is the one written molecule, though some would condense or form dimers, as those of Al and Ga do strongly. Plane-wave PAW DFT, with no zero-point terms. Learned potentials proposed the structures, r²SCAN+rVV10 converged them, and any other method is a single point on those. RPBE has no dispersion term, so can put a state that dispersion binds, as it does a large adsorbed molecule, far too high. This sort of step hasn't been checked against measurements on surfaces."], "members": [{"member": "1", "note": "[surface] + HCOOH → [flat surface] + Ni(HCOO) + 0.5 H₂.", "r²SCAN+rVV10": 2.03, "rev-vdW-DF2": 2.23, "RPBE": 1.86}, {"member": "2", "note": "[surface] + 2 HCOOH → [flat surface] + Ni(HCOO)₂ + H₂. In r²SCAN+rVV10 another spin of Ni(HCOO)₂ lies within 0.3 eV, which the other methods didn't calculate and may prefer.", "r²SCAN+rVV10": 0.12, "rev-vdW-DF2": 0.96, "RPBE": 0.74}], "agreement": {"margin": 0.03, "all methods but RPBE": {"on_each_member's_sign": {"agree": 2, "disagree": 0}, "on_each_pair's_order": {"agree": 1, "disagree": 0}}, "all methods": {"on_each_member's_sign": {"agree": 2, "disagree": 0}, "on_each_pair's_order": {"agree": 1, "disagree": 0}}, "rev-vdW-DF2 against r²SCAN+rVV10": {"on_each_member's_sign": {"agree": 2, "disagree": 0}, "on_each_pair's_order": {"agree": 1, "disagree": 0}, "mean_difference": 0.52, "mean_absolute_difference_as_percent_of_the_mean_size": 48.4, "mean_absolute_difference_in_changes_between_members_as_percent_of_their_mean_size": 33.5}, "RPBE against r²SCAN+rVV10": {"on_each_member's_sign": {"agree": 2, "disagree": 0}, "on_each_pair's_order": {"agree": 1, "disagree": 0}, "mean_difference": 0.225, "mean_absolute_difference_as_percent_of_the_mean_size": 36.7, "mean_absolute_difference_in_changes_between_members_as_percent_of_their_mean_size": 41.4}}}, {"quantity": "the energy of the whole removal from the bulk crystal, in eV", "methods_and_checks": ["A model of a step in thermal atomic layer etching. Materials and reagents are varied systematically, so this pair needn't be a known or workable etch. Each value is the energy of its equation's right side less the left, so a large positive one is a very unfavourable step. What isn't in square brackets is a gas. Each gas is the one written molecule, though some would condense or form dimers, as those of Al and Ga do strongly. Plane-wave PAW DFT, with no zero-point terms. Learned potentials proposed the structures, r²SCAN+rVV10 converged them, and any other method is a single point on those. RPBE has no dispersion term, so can put a state that dispersion binds, as it does a large adsorbed molecule, far too high. This sort of step hasn't been checked against measurements on surfaces."], "members": [{"member": "1", "note": "[Ni's share of the crystal] + HCOOH → Ni(HCOO) + 0.5 H₂.", "r²SCAN+rVV10": 3.34, "rev-vdW-DF2": 3.37, "RPBE": 2.86}, {"member": "2", "note": "[Ni's share of the crystal] + 2 HCOOH → Ni(HCOO)₂ + H₂. In r²SCAN+rVV10 another spin of Ni(HCOO)₂ lies within 0.3 eV, which the other methods didn't calculate and may prefer.", "r²SCAN+rVV10": 1.43, "rev-vdW-DF2": 2.1, "RPBE": 1.74}], "agreement": {"margin": 0.03, "all methods but RPBE": {"on_each_member's_sign": {"agree": 2, "disagree": 0}, "on_each_pair's_order": {"agree": 1, "disagree": 0}}, "all methods": {"on_each_member's_sign": {"agree": 2, "disagree": 0}, "on_each_pair's_order": {"agree": 1, "disagree": 0}}, "rev-vdW-DF2 against r²SCAN+rVV10": {"on_each_member's_sign": {"agree": 2, "disagree": 0}, "on_each_pair's_order": {"agree": 1, "disagree": 0}, "mean_difference": 0.35, "mean_absolute_difference_as_percent_of_the_mean_size": 14.7, "mean_absolute_difference_in_changes_between_members_as_percent_of_their_mean_size": 33.5}, "RPBE against r²SCAN+rVV10": {"on_each_member's_sign": {"agree": 2, "disagree": 0}, "on_each_pair's_order": {"agree": 1, "disagree": 0}, "mean_difference": -0.085, "mean_absolute_difference_as_percent_of_the_mean_size": 16.6, "mean_absolute_difference_in_changes_between_members_as_percent_of_their_mean_size": 41.4}}}]}